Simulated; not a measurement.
{"formula": "La4Pt3Sn", "space_group": "Pmm2", "property": "Bader charges", "method": {"name": "r²SCAN, with Bader's analysis of the density", "program": "our DFT code", "known_error": "In our tests on over 100 crystals, our DFT code's and VASP's mean charges of an element differed by 0.01 e in the median, and by about 0.3 e at most, in perchlorates, where our DFT code's match a calculation with all the electrons."}, "notes": ["Sites are numbered by element in the order of the structure's list, and are given only where an element's atoms differ by 0.05 e or more.", "A Bader charge is not an oxidation state: in a salt it's usually smaller, and in an alloy it also counts how the atoms share the space.", "Our own script averages the atoms' charges, and gives any maximum of the density on a bond between two like atoms of a non-metal or metalloid to those atoms.", "Electrons between the atoms, as in an electride, count as an atom's unless the density has a maximum there.", "The values leave out spin–orbit coupling."], "structure": {"cell": {"a": 4.183, "b": 4.542, "c": 11.384}, "sites": [["La", "1a", 0, 0, 0], ["La", "1b", 0, 0.5, 0.2967], ["La", "1c", 0.5, 0, 0.5109], ["La", "1d", 0.5, 0.5, 0.7681], ["Pt", "1a", 0, 0, 0.7358], ["Pt", "1b", 0, 0.5, 0.5602], ["Pt", "1c", 0.5, 0, 0.2435], ["Sn", "1d", 0.5, 0.5, 0.0718]], "relaxed_in": "r²SCAN", "starting_structure": "a guess, made by putting other elements into a known structure and scaling its cell"}, "values": {"mean_charges_e": {"La": 1.47, "Pt": -1.57, "Sn": -1.15}, "charges_of_unlike_sites_e": {"La1": 1.37, "La2": 1.51, "La3": 1.5, "La4": 1.49, "Pt1": -1.55, "Pt2": -1.53, "Pt3": -1.64}, "mean_basin_volumes_Å3": {"La": 23.0, "Pt": 30.5, "Sn": 32.6}}, "ground_state": {"method": "r²SCAN", "program": "our DFT code", "energy_above_hull_meV_per_atom": 49, "magnetic_order": "none"}, "run_times": {"this_property": ["Our DFT code, r²SCAN single point with Bader charges (8 atoms, 432 k-points): 73 s on 4 vCPUs (AMD EPYC)."]}}